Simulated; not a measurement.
{"formula": "Ta4NbSe10", "space_group": "R3m", "property": "orbital make-up of the electronic states", "method": {"name": "r²SCAN+rVV10, with Löwdin's projections of the states", "program": "our DFT code", "known_error": "In our tests on 61 crystals, our DFT code and VASP agreed within 0.05 eV on a centre and 1 point on a share nine times in ten, but another choice of orbitals often changes a share by 10 to 60% of itself, and typically moves a centre by 0.1 eV, or by 0.3 for an early metal's d and 0.7 for a metal's p."}, "notes": ["Our DFT code projects the states on free atoms' orbitals, made orthogonal by Löwdin's method, and our own script averages over energy, so counts and shares are approximate.", "A shell's centre is the mean energy of the middle 80% of its filled states, over all its element's atoms, and its marks are the means around their 10% and 90% points. Its count includes its share of the bonds, so a formally empty shell has one too.", "Energies are from the Fermi level, and states are counted down to −17 eV. A shell may have gaps between its marks, so its centre is a mean and needn't be a level. Weight in a distant band can pull a mark far out, and the centre too.", "Densities of states are of both spins, and are converged to about 5%, except beside narrow peaks and in dips. Those at the Fermi level are averaged over about 0.1 eV, so beside a steep edge they take in its tail.", "The rest of the states lies in shells that aren't named, such as most elements' outer s, or in no orbital, as between the atoms. Most metals' empty p shells aren't projected on, so their neighbours' counts and shares take in part of that weight.", "These states are calculated without spin–orbit coupling, which would split Se 4p and Ta 5d.", "The remaining notes are on the crystal's structure and ground state.", "r²SCAN+rVV10 can give a metal moments that are too large, or that the real one lacks, and can choose the wrong order."], "caution": "The crystal's structure or ground state is in some doubt; see the notes after the results.", "structure": {"cell": {"a": 3.458, "c": 97.292}, "sites": [["Ta", "3a", 0, 0, 0], ["Ta", "3a", 0, 0, 0.1999], ["Ta", "3a", 0, 0, 0.4], ["Ta", "3a", 0, 0, 0.6], ["Nb", "3a", 0, 0, 0.8], ["Se", "3a", 0, 0, 0.0496], ["Se", "3a", 0, 0, 0.0838], ["Se", "3a", 0, 0, 0.2495], ["Se", "3a", 0, 0, 0.2838], ["Se", "3a", 0, 0, 0.4495], ["Se", "3a", 0, 0, 0.4839], ["Se", "3a", 0, 0, 0.6496], ["Se", "3a", 0, 0, 0.6838], ["Se", "3a", 0, 0, 0.8495], ["Se", "3a", 0, 0, 0.8837]], "relaxed_in": "r²SCAN+rVV10", "starting_structure": "a guess, made by putting other elements into another crystal's structure, and relaxing or resizing it with learned potentials"}, "values": {"filled_shells": {"Ta 5d": {"electrons_per_atom": 3.9, "centre_eV": null, "lower_mark_eV": null, "upper_mark_eV": -0.5}, "Nb 4d": {"electrons_per_atom": 4.0, "centre_eV": -2.94, "lower_mark_eV": null, "upper_mark_eV": -0.7}, "Se 4p": {"electrons_per_atom": 4.3, "centre_eV": -3.14, "lower_mark_eV": -5.3, "upper_mark_eV": -1.3}}, "states_at_the_fermi_level_per_eV_per_atom": 0.44, "mean_states_per_eV_per_atom_in_ranges_from_the_fermi_level": {"−1.5 to 0 eV": 0.45, "−0.3 to 0 eV": 0.28, "0 to 0.3 eV": 0.54, "0 to 1.5 eV": 0.22}, "shares_at_the_fermi_level_percent": {"Ta 5d": 61, "Se 4p": 20, "Nb 4d": 12, "the rest": 7}, "states_at_the_fermi_level_per_eV_per_atom_of_its_element": {"Ta 5d": 1.01, "Nb 4d": 0.8, "Se 4p": 0.13}}, "ground_state": {"method": "r²SCAN+rVV10", "program": "our DFT code", "energy_above_hull_meV_per_atom": 1, "magnetic_order": "ferromagnetic", "kind_of_order_is_decided_in_this_method": false}, "notes_on_the_results": {"notes": ["Part of Ta 5d lies far down, among the s bands, which pull its lower mark down to −8.7 eV, and can pull its centre too, which comes out at −3.03 eV, so neither is given as a value.", "Part of Nb 4d lies far down, among the s bands, which pull its lower mark down to −8.2 eV, so that isn't given as a value.", "Within 1.5 eV of the Fermi level the density of states, per eV and atom and averaged over about 0.1 eV, is highest (1.04) at the lower end of that range. Within 1.5 eV of the Fermi level it is lowest (0.025) at +1.30 eV.", "The remaining notes are on the crystal's structure and ground state.", "The magnetic order is undecided, since the lowest states are too close to rank with confidence."]}, "run_times": {"this_property": ["Our DFT code, r²SCAN+rVV10 single point with density of states (15 atoms, 12×12×12 k-mesh, 22×22×22 k-mesh for the density of states, spin-polarised): 19 min on 16 vCPUs (AMD EPYC)."]}}